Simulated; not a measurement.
{"series": "O at the Σ5 (001) twist boundary of fcc metals", "what_changes": "the host", "about": "These values are gathered from the members' own records, and the series may have further members that aren't given here. A pair of members is compared in the methods that have both. The methods disagree on it if two put it in opposite orders, each by more than any stated margin, and it's otherwise too close to tell if one is within that margin. Signs are counted likewise. A percentage is null where the mean size is within the margin. Agreement between methods doesn't show that they're right.", "quantities": [{"quantity": "segregation energy, in eV: the guest's lowest form at the boundary less its lowest in the bulk, so negative where it's bound", "methods_and_checks": ["r²SCAN relaxations, from a learned potential's search, with the other methods as single points on those structures, scaled to their own lattices. They're at 0 K, with one guest in a small periodic cell. In our tests on 14 cases in metals, twice the area moved the lowest segregation energy by 0.04 eV on average (6% of the mean size, and at most 0.20 eV), and the change in the work of separation by 0.05 eV on average (5% of the mean size, and at most 0.39 eV). Harder searches on other potentials found a form over 0.05 eV lower, in the bulk or at the boundary, in none of 40 random cases, and on the faces in 1 of 40. This sort missed its lab check, of segregation energies in metals. Differences between guests' enthalpies in one metal were off by 0.43 eV, or 139% of their measured size. The median of three of our higher-energy boundaries stood for a polycrystal. Ours is the lowest site's energy at 0 K, while a measurement is made hot, and averages over many sites."], "members": [{"member": "Al", "r²SCAN": -0.19, "PBEsol": -0.15, "RPBE": -0.15}, {"member": "Cu", "note": "A form that counts at the boundary moves three or more of the host's atoms by over 0.6 Å in this narrow cell, so its energy may depend on the coverage. ", "r²SCAN": -0.85, "PBEsol": -0.82, "RPBE": -0.72}, {"member": "Rh", "r²SCAN": -1.34, "PBEsol": -1.49, "RPBE": -1.27}, {"member": "Ir", "r²SCAN": -1.39, "PBEsol": -1.49, "RPBE": -1.33}], "agreement": {"margin": 0.05, "all methods": {"on_each_member's_sign": {"agree": 4, "disagree": 0}, "on_each_pair's_order": {"agree": 5, "disagree": 0, "too_close_to_tell": 1}}, "PBEsol against r²SCAN": {"on_each_member's_sign": {"agree": 4, "disagree": 0}, "on_each_pair's_order": {"agree": 5, "disagree": 0, "too_close_to_tell": 1}, "mean_difference": -0.045, "mean_absolute_difference_as_percent_of_the_mean_size": 8.5, "mean_absolute_difference_in_changes_between_members_as_percent_of_their_mean_size": 17.1}, "RPBE against r²SCAN": {"on_each_member's_sign": {"agree": 4, "disagree": 0}, "on_each_pair's_order": {"agree": 5, "disagree": 0, "too_close_to_tell": 1}, "mean_difference": 0.075, "mean_absolute_difference_as_percent_of_the_mean_size": 8.0, "mean_absolute_difference_in_changes_between_members_as_percent_of_their_mean_size": 6.8}}}, {"quantity": "change in the ideal work of separation, in eV for each guest, when the boundary is parted into two free faces, with the guest in its lowest form on or just under either face", "methods_and_checks": ["r²SCAN relaxations, from a learned potential's search, with the other methods as single points on those structures, scaled to their own lattices. They're at 0 K, with one guest in a small periodic cell. In our tests on 14 cases in metals, twice the area moved the lowest segregation energy by 0.04 eV on average (6% of the mean size, and at most 0.20 eV), and the change in the work of separation by 0.05 eV on average (5% of the mean size, and at most 0.39 eV). Harder searches on other potentials found a form over 0.05 eV lower, in the bulk or at the boundary, in none of 40 random cases, and on the faces in 1 of 40. This sort passed its lab check, of the sign of a guest's effect on cohesion in metals. Most of those measurements are loose, and the size of the change is unchecked."], "members": [{"member": "Al", "r²SCAN": 0.08, "PBEsol": 0.04, "RPBE": -0.14}, {"member": "Cu", "note": "A form that counts at the boundary moves three or more of the host's atoms by over 0.6 Å in this narrow cell, so its energy may depend on the coverage. ", "r²SCAN": -1.45, "PBEsol": -1.59, "RPBE": -1.37}, {"member": "Rh", "r²SCAN": -1.9, "PBEsol": -2.07, "RPBE": -1.88}, {"member": "Ir", "r²SCAN": -2.51, "PBEsol": -2.7, "RPBE": -2.57}], "agreement": {"margin": 0.05, "all methods": {"on_each_member's_sign": {"agree": 3, "disagree": 1}, "on_each_pair's_order": {"agree": 6, "disagree": 0}}, "PBEsol against r²SCAN": {"on_each_member's_sign": {"agree": 3, "disagree": 0, "too_close_to_tell": 1}, "on_each_pair's_order": {"agree": 6, "disagree": 0}, "mean_difference": -0.135, "mean_absolute_difference_as_percent_of_the_mean_size": 9.1, "mean_absolute_difference_in_changes_between_members_as_percent_of_their_mean_size": 5.8}, "RPBE against r²SCAN": {"on_each_member's_sign": {"agree": 3, "disagree": 1}, "on_each_pair's_order": {"agree": 6, "disagree": 0}, "mean_difference": -0.045, "mean_absolute_difference_as_percent_of_the_mean_size": 6.4, "mean_absolute_difference_in_changes_between_members_as_percent_of_their_mean_size": 11.9}}}]}